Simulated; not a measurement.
{"series": "Adsorption of RuCp2 on H-ended Si, beyond DFT", "what_changes": "the face", "about": "These values are gathered from the members' own records, and the series may have further members that aren't given here. A pair of members is compared in the methods that have both. The methods disagree on it if two put it in opposite orders, each by more than any stated margin, and it's otherwise too close to tell if one is within that margin. Signs are counted likewise. A percentage is null where the mean size is within the margin. Agreement between methods doesn't show that they're right.", "quantities": [{"quantity": "adsorption energy, in eV", "methods_and_checks": ["Plane-wave PAW DFT, with one adsorbate in a periodic slab's cell. A learned potential proposed the poses, r²SCAN+rVV10 relaxed the best, and the other functionals took its lowest structure, which they relaxed again on metals and left as it was elsewhere, so another form may be lower in them. Each value is for the lowest structure found in which the adsorbate stays whole, counted from the clean slab and the free adsorbate, and is negative for binding. A member that reacted in every start, or in effect in its lowest structure, is missing. Reactions weren't searched for and no barrier was calculated, so a member with no remark on a lower product may be only metastable too. Members can also differ in their cell, as each one's coverage shows, and unlike surfaces in their slab's thickness and in how fully they're ended. The methods beyond DFT are single points on r²SCAN+rVV10's structures. The RPA takes the whole slab and PBEsol's orbitals, and rSE adds renormalised single excitations. A CCSD(T)-corrected value is RPA+rSE's on the slab, or failing that r²SCAN+rVV10's, plus CCSD(T)'s difference from it on a capped cluster."], "members": [{"member": "Si(100)-(2×1), with one H on each dimer atom", "note": "0.8 per nm²; no bond to the surface; in r²SCAN+rVV10 its class is unchecked against measurements; in CCSD(T) its class is unchecked against measurements", "CCSD(T)-corrected": -0.53, "RPA+rSE": -0.53, "RPA": -0.43, "r²SCAN+rVV10": -0.53, "rev-vdW-DF2": -0.51, "RPBE-D3": -0.5, "HSE06-D3": -0.65, "ωB97M-V": -0.64}, {"member": "Si(111), with one H on each top Si atom", "note": "0.9 per nm²; no bond to the surface; in r²SCAN+rVV10 its class is unchecked against measurements; in CCSD(T) its class is unchecked against measurements; a value beyond DFT has a doubt", "CCSD(T)-corrected": -0.39, "RPA+rSE": -0.39, "RPA": -0.31, "r²SCAN+rVV10": -0.39, "rev-vdW-DF2": -0.39, "RPBE-D3": -0.42, "HSE06-D3": -0.53, "ωB97M-V": -0.49}], "agreement": {"margin": 0.05, "all methods": {"on_each_member's_sign": {"agree": 2, "disagree": 0}, "on_each_pair's_order": {"agree": 1, "disagree": 0}}, "RPA+rSE against CCSD(T)-corrected": {"on_each_member's_sign": {"agree": 2, "disagree": 0}, "on_each_pair's_order": {"agree": 1, "disagree": 0}, "mean_difference": 0.0, "mean_absolute_difference_as_percent_of_the_mean_size": 0.0, "mean_absolute_difference_in_changes_between_members_as_percent_of_their_mean_size": 0.0}, "RPA against CCSD(T)-corrected": {"on_each_member's_sign": {"agree": 2, "disagree": 0}, "on_each_pair's_order": {"agree": 1, "disagree": 0}, "mean_difference": 0.09, "mean_absolute_difference_as_percent_of_the_mean_size": 19.6, "mean_absolute_difference_in_changes_between_members_as_percent_of_their_mean_size": 14.3}, "r²SCAN+rVV10 against CCSD(T)-corrected": {"on_each_member's_sign": {"agree": 2, "disagree": 0}, "on_each_pair's_order": {"agree": 1, "disagree": 0}, "mean_difference": 0.0, "mean_absolute_difference_as_percent_of_the_mean_size": 0.0, "mean_absolute_difference_in_changes_between_members_as_percent_of_their_mean_size": 0.0}, "rev-vdW-DF2 against CCSD(T)-corrected": {"on_each_member's_sign": {"agree": 2, "disagree": 0}, "on_each_pair's_order": {"agree": 1, "disagree": 0}, "mean_difference": 0.01, "mean_absolute_difference_as_percent_of_the_mean_size": 2.2, "mean_absolute_difference_in_changes_between_members_as_percent_of_their_mean_size": 14.3}, "RPBE-D3 against CCSD(T)-corrected": {"on_each_member's_sign": {"agree": 2, "disagree": 0}, "on_each_pair's_order": {"agree": 1, "disagree": 0}, "mean_difference": 0.0, "mean_absolute_difference_as_percent_of_the_mean_size": 6.5, "mean_absolute_difference_in_changes_between_members_as_percent_of_their_mean_size": 42.9}, "HSE06-D3 against CCSD(T)-corrected": {"on_each_member's_sign": {"agree": 2, "disagree": 0}, "on_each_pair's_order": {"agree": 1, "disagree": 0}, "mean_difference": -0.13, "mean_absolute_difference_as_percent_of_the_mean_size": 28.3, "mean_absolute_difference_in_changes_between_members_as_percent_of_their_mean_size": 14.3}, "ωB97M-V against CCSD(T)-corrected": {"on_each_member's_sign": {"agree": 2, "disagree": 0}, "on_each_pair's_order": {"agree": 1, "disagree": 0}, "mean_difference": -0.105, "mean_absolute_difference_as_percent_of_the_mean_size": 22.8, "mean_absolute_difference_in_changes_between_members_as_percent_of_their_mean_size": 7.1}}}]}